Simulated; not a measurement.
{"formula": "Zr5InSn3", "space_group": "P6_3/mcm", "property": "Bader charges", "method": {"name": "r²SCAN, with Bader's analysis of the density", "program": "our DFT code", "known_error": "In our tests on over 100 crystals, our DFT code's and VASP's mean charges of an element differed by 0.01 e in the median, and by about 0.3 e at most, in perchlorates, where our DFT code's match a calculation with all the electrons."}, "notes": ["Sites are numbered by element in the order of the structure's list, and are given only where an element's atoms differ by 0.05 e or more.", "A Bader charge is not an oxidation state: in a salt it's usually smaller, and in an alloy it also counts how the atoms share the space.", "Our own script averages the atoms' charges, and gives any maximum of the density on a bond between two like atoms of a non-metal or metalloid to those atoms.", "Electrons between the atoms, as in an electride, count as an atom's unless the density has a maximum there.", "The values leave out spin–orbit coupling."], "structure": {"cell": {"a": 8.799, "c": 5.961}, "sites": [["Zr", "4d", "1/3", "2/3", 0], ["Zr", "6g", 0.2808, 0, 0.25], ["In", "2b", 0, 0, 0], ["Sn", "6g", 0.6169, 0, 0.25]], "relaxed_in": "r²SCAN", "starting_structure": "a guess, made by putting other elements into another crystal's structure, and relaxing or resizing it with learned potentials"}, "values": {"mean_charges_e": {"Zr": 1.09, "In": -0.94, "Sn": -1.51}, "charges_of_unlike_sites_e": {"Zr1": 0.93, "Zr2": 1.2}, "mean_basin_volumes_Å3": {"Zr": 17.4, "In": 23.9, "Sn": 29.7}}, "ground_state": {"method": "r²SCAN", "program": "our DFT code", "energy_above_hull_meV_per_atom": 0, "magnetic_order": "none"}, "run_times": {"this_property": ["Our DFT code, r²SCAN single point with Bader charges (18 atoms, 324 k-points): 18 s on 16 vCPUs (AMD EPYC)."]}}